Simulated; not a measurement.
{"formula": "CsMgAsO4", "space_group": "R-3", "property": "elastic stiffness", "method": {"name": "r²SCAN, from the stresses under strains of about 1% with the atoms relaxed, at 0 K", "program": "dft", "known_error": "In our tests of r²SCAN on semiconductors and insulators without moments, the bulk modulus was typically 6% from the measured one (167 crystals), and the shear modulus 4%, mostly too high (57)."}, "notes": ["The constants are the independent ones, in Voigt's notation, with x along a and y in the plane of a and b.", "The first three moduli are a polycrystal's, as Hill's means of Reuss's and Voigt's bounds, and they give the sound speeds and the Debye temperature. The hydrostatic bulk modulus is a single crystal's, in the limit of zero pressure. The minimum conductivity is Cahill's estimate of what vibrations alone would carry in the same solid fully disordered, at high temperature, and isn't the crystal's.", "An elastically stable crystal can still have unstable vibrations.", "The remaining notes are on the crystal's structure and ground state.", "The gap in r²SCAN is typically 20 to 30% too narrow, by our tests."], "values": {"bulk_modulus_GPa": 49.3, "shear_modulus_GPa": 25.9, "young_modulus_GPa": 66.2, "poisson_ratio": 0.28, "elastically_stable": true, "elastic_constants_GPa": {"C11": 121, "C12": 45.9, "C13": 20.2, "C33": 62.6, "C44": 16.0, "C14": 1.9, "C15": 1.9}, "density_g_per_cm3": 4.2, "hydrostatic_bulk_modulus_GPa": 45.6, "bulk_modulus_bounds_GPa": [45.6, 53.0], "shear_modulus_bounds_GPa": [23.4, 28.5], "universal_anisotropy_index": 1.3, "bulk_over_shear_modulus": 1.9, "young_moduli_along_x_y_z_GPa": [100, 100, 57.7], "linear_compressibilities_along_x_y_z_per_TPa": [4.4, 4.4, 13.1], "longitudinal_sound_speed_km_per_s": 4.47, "transverse_sound_speed_km_per_s": 2.48, "mean_sound_speed_km_per_s": 2.77, "debye_temperature_K": 322, "minimum_lattice_thermal_conductivity_W_per_m_K": 0.8}, "structure": {"cell": {"a": 5.099, "c": 31.198}, "sites": [["Cs", "6c", 0, 0, 0.2105], ["Mg", "6c", 0, 0, 0.3351], ["As", "6c", 0, 0, 0.0548], ["O", "6c", 0, 0, 0.1084], ["O", "18f", 0.0057, 0.3206, 0.9627]], "relaxed_in": "r²SCAN", "starting_structure": "a guess, made by putting other elements into another crystal's structure, and relaxing or resizing it with learned potentials"}, "ground_state": {"method": "r²SCAN", "program": "dft", "energy_above_hull_meV_per_atom": 0, "magnetic_order": "none"}, "run_times": {"this_property": ["r²SCAN relaxation in a fixed cell for the elastic constants, 5 runs (14 atoms, 98 k-points): from 10 s (2 steps) to 39 s (5 steps) on 16 vCPUs (Intel Xeon), summing to 98 s."]}}